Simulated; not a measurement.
{"material": "P6₃/mmc MoS₂(0001) on I4/mmm Ba₂ZrS₄(110)", "family": "junctions of semiconductors and insulators", "design": {"substrate": "Ba2ZrS4", "film": "MoS2", "fit": 1}, "method": "One abrupt interface between two stoichiometric slabs in vacuum, at 0 K, with the film strained to the substrate. Indices are on the axes of each space group's standard setting. Each crystal was relaxed beforehand in r²SCAN+rVV10 in VASP. The learned potential PET-MAD ranked its faces and endings, and with D3 chose the arrangement, and but for magnetic metals and some other magnets set the film's thinning and inner displacements and each slab's far face, which DFT holds as they are. r²SCAN+rVV10 in our DFT code (PAW, 480 eV, dipole correction) relaxed up to 6 Å on each side of the interface, and the same atoms of each slab alone, for up to three pairs of endings. The values are those of the pair with the highest work of separation less the cost of its two cuts, which is the potential's less what the bare slabs gain in DFT. Band edges are those of the unstrained bulk crystals in HSE06, plus any spin–orbit shift from r²SCAN in VASP, lined up by the atoms' potentials in each slab's middle, and followed to the interface along any field there.", "check_against_measurements": {"summary": "The valence offsets were compared with published measurements on 103 pairs, whatever face was measured, and the conduction offsets on 40, many of them derived from measured gaps. They were 0.91 and 0.93 eV off (root mean square). Half of the valence offsets were within 0.38 eV, but 19 missed by over 1 eV, and the worst by 3.9 eV. Sorted afterwards, those with a face that is said to be made neutral by a partly filled plane, or with a warning of a field, did no better than predicting no change, and those with a gap of over 6 eV were about 1.2 eV off. The work and the dipole are unchecked. About a fifth of the library was added after this comparison: most of its magnets, ordered alloys and semimetals, every crystal of over 24 atoms, and those with Pr, Nd or a noble gas.", "properties": {"valence offset": {"bar": "missed, with a mean error in a change of 0.92 eV, against a bar of 0.35 and 1.76 for predicting no change", "least_change_taken_as_resolved": "0.95 eV"}, "conduction offset": {"bar": "missed, with a mean error in a change of 0.70 eV, against a bar of 0.35 and 1.42 for predicting no change", "least_change_taken_as_resolved": "0.95 eV"}}}, "known_limit": "Our DFT code often warns that a k-mesh, which is shifted off Γ, lacks the crystal's symmetry. For 107 bulk crystals with that warning, the HSE06 gaps were within 0.1 eV of VASP's. Its effect on the slabs is untested.", "warnings": ["Nothing tests how far the two crystals would react in time, or whether this interface could be grown. Other faces, endings or oxygen contents can give very different values."], "caution": "Some of these results are doubtful; see the notes after them.", "substrate": {"formula": "Ba2ZrS4", "space_group": "I4/mmm", "lattice_lengths_A": [4.958, 4.958, 15.764], "face": "(110)", "cells_in_the_ending": 1, "outer_planes_before_relaxing": "S, Ba₂ZrS₂ at 1.8 Å (the cut goes through a plane of S₂, and leaves it partly filled, with S)", "on_the_relaxed_bare_face": "each element's outermost atom lies at a depth of 0.0 Å for S, 1.4 Å for Zr and 1.7 Å for Ba", "hse06_gap_eV": 1.36, "r2scan_rvv10_gap_without_spin_orbit_coupling_eV": 0.9, "spin_orbit_coupling_included": true, "bare_ionisation_energy_eV": 6.16, "bare_electron_affinity_eV": 4.8}, "film": {"formula": "MoS2", "space_group": "P6_3/mmc", "lattice_lengths_A": [3.175, 3.175, 12.402], "face": "(0001)", "cells_in_the_ending": 1, "outer_planes_before_relaxing": "S, Mo at 1.6 Å", "on_the_relaxed_bare_face": "each element's outermost atom lies at a depth of 0.0 Å for S and 1.5 Å for Mo", "note": "The lattice lengths are the unstrained crystal's, and the bare levels the strained film's.", "hse06_gap_eV": 1.45, "r2scan_rvv10_gap_without_spin_orbit_coupling_eV": 1.01, "spin_orbit_coupling_included": true, "bare_ionisation_energy_eV": 5.86, "bare_electron_affinity_eV": 4.41}, "fit": "12 cells of MoS₂(0001) on 2 of Ba₂ZrS₄(110), with [5-1-40] along [1-1-1], in 110.5 Å² and 242 atoms; the film is strained by +4.6% and +0.9% in the plane and −0.9% along its normal", "values": {"valence_offset_eV": 0.49, "conduction_offset_eV": 0.57, "work_of_separation_J_per_m2": 0.22, "shortest_distance_across_A": 3.01, "interface_dipole_eV": 0.18, "alignment": "staggered (type II), with the lower conduction edge in Ba₂ZrS₄ and the higher valence edge in MoS₂"}, "standard_errors": {}, "definitions": {"valence_offset_eV": "The film's valence edge less the substrate's.", "conduction_offset_eV": "The film's conduction edge less the substrate's.", "work_of_separation_J_per_m2": "The energy to part the interface into two relaxed slabs, with the film still strained.", "shortest_distance_across_A": "The shortest distance between an atom of the substrate and one of the film.", "interface_dipole_eV": "How far joining raises the film's levels against the substrate's, from where a common vacuum level puts them."}, "search": ["the learned potential PET-MAD, with D3's dispersion, relaxed 32 placings, and has a work of separation of 0.24 J/m² for this one", "Ba₂ZrS₄ ends, before relaxing and in one cell of its face, in S, Ba₂ZrS₂ at 1.8 Å (the cut goes through a plane of S₂, and leaves it partly filled, with S)", "MoS₂ ends, before relaxing and in one cell of its face, in S, Mo at 1.6 Å"], "other_endings": [], "bonding": "shortest distance across 3.01 Å (S–S, the film's atom first); contacts within 1.17 times their covalent radii and 0.7 Å of both atoms' shortest: none", "structure": {"cell_A": [[3.506, 7.882, 0.0], [-10.519, 7.882, 0.0], [0.0, 0.0, 61.44]], "symbols": "S Ba Ba Zr S S S S Ba Ba Zr S S S S Ba Ba Zr S S S S Ba Ba Zr S S S S Ba Ba Zr S S S S Ba Ba Zr S S S S Ba Ba Zr S S S S Ba Ba Zr S S S S Ba Ba Zr S S S S Ba Ba Zr S S S S Ba Ba Zr S S S S Ba Ba Zr S S S S Ba Ba Zr S S S S Ba Ba Zr S S S S Mo S S Mo S S Mo S S Mo S S Mo S S Mo S S Mo S S Mo S S Mo S S Mo S S Mo S S Mo S S Mo S S Mo S S Mo S S Mo S S Mo S S Mo S S Mo S S Mo S S Mo S S Mo S S Mo S S Mo S S Mo S S Mo S S Mo S S Mo S S Mo S S Mo S S Mo S S Mo S S Mo S S Mo S S Mo S S Mo S S Mo S S Mo S S Mo S S Mo S S Mo S S Mo S S Mo S S Mo S S Mo S S Mo S S Mo S S Mo S", "substrate_atoms": 98, "positions_from_the_learned_potential_A": [[-5.67, 7.88, 6.82], [0.1, 5.55, 8.58], [-6.91, 10.2, 8.58], [3.24, 7.88, 8.26], [0.23, 2.47, 8.38], [-6.78, 13.29, 8.36], [-8.6, 7.88, 9.9], [-5.08, 7.87, 10.27], [-6.94, 13.54, 11.88], [0.07, 2.21, 11.88], [-7.06, 7.88, 11.8], [-6.99, 10.47, 11.85], [0.02, 5.28, 11.86], [-5.26, 7.88, 13.58], [-8.77, 7.88, 13.58], [0.0, 5.65, 15.34], [-7.01, 10.12, 15.34], [-10.52, 7.88, 15.34], [0.0, 2.58, 15.34], [-7.01, 13.18, 15.34], [-8.77, 7.88, 17.09], [-5.26, 7.88, 17.09], [-7.01, 13.53, 18.84], [-0.0, 2.24, 18.84], [-7.01, 7.88, 18.84], [-7.01, 10.46, 18.84], [-0.0, 5.3, 18.84], [-5.26, 7.88, 20.6], [-8.77, 7.88, 20.6], [0.0, 5.65, 22.35], [-7.01, 10.12, 22.35], [3.51, 7.88, 22.35], [0.0, 2.58, 22.35], [-7.01, 13.18, 22.35], [-8.77, 7.88, 24.1], [-5.26, 7.88, 24.1], [-6.94, 13.54, 25.78], [0.09, 2.23, 25.8], [-7.05, 7.88, 25.9], [-7.02, 10.47, 25.84], [0.0, 5.29, 25.84], [-5.03, 7.86, 27.38], [-8.59, 7.87, 27.8], [0.05, 5.54, 29.19], [-6.99, 10.25, 29.17], [3.26, 7.92, 29.4], [0.25, 2.49, 29.32], [-6.83, 13.32, 29.38], [-5.77, 7.86, 30.69], [1.35, 7.88, 6.82], [-6.91, 5.55, 8.58], [0.1, 10.2, 8.58], [-3.77, 7.88, 8.26], [-3.28, 10.35, 8.38], [-3.27, 5.41, 8.36], [-1.59, 7.88, 9.9], [1.93, 7.87, 10.27], [-3.43, 5.66, 11.88], [-3.44, 10.1, 11.88], [-0.05, 7.88, 11.8], [0.03, 10.47, 11.85], [-7.0, 5.28, 11.86], [1.75, 7.88, 13.58], [-1.75, 7.88, 13.58], [-7.01, 5.65, 15.34], [-0.0, 10.12, 15.34], [-3.51, 7.88, 15.34], [-3.51, 10.46, 15.34], [-3.51, 5.3, 15.34], [-1.75, 7.88, 17.09], [1.75, 7.88, 17.09], [-3.51, 5.65, 18.84], [-3.51, 10.12, 18.84], [0.0, 7.88, 18.84], [0.0, 10.46, 18.84], [-7.01, 5.3, 18.84], [1.75, 7.88, 20.6], [-1.75, 7.88, 20.6], [-7.01, 5.65, 22.35], [-0.0, 10.12, 22.35], [-3.51, 7.88, 22.35], [-3.51, 10.46, 22.35], [-3.51, 5.3, 22.35], [-1.75, 7.88, 24.1], [1.75, 7.88, 24.1], [-3.42, 5.66, 25.79], [-3.42, 10.1, 25.82], [-0.04, 7.88, 25.9], [-0.02, 10.48, 25.82], [-7.03, 5.29, 25.84], [1.99, 7.9, 27.35], [-1.58, 7.88, 27.8], [-7.02, 5.51, 29.17], [0.0, 10.27, 29.13], [-3.76, 7.87, 29.43], [-3.31, 10.34, 29.33], [-3.26, 5.42, 29.37], [1.25, 7.96, 30.65], [1.24, 8.51, 54.62], [-1.2, 2.17, 53.09], [1.24, 8.51, 51.55], [-1.2, 2.18, 48.5], [1.24, 8.52, 46.97], [-1.2, 2.18, 45.44], [1.24, 8.52, 42.36], [-1.2, 2.18, 40.82], [1.24, 8.52, 39.29], [-1.2, 2.18, 36.26], [1.24, 8.52, 34.74], [-1.2, 2.17, 33.2], [-1.98, 3.91, 54.62], [-0.91, 5.45, 53.09], [-1.98, 3.91, 51.55], [-0.91, 5.46, 48.5], [-1.98, 3.92, 46.97], [-0.91, 5.46, 45.44], [-1.98, 3.92, 42.36], [-0.91, 5.46, 40.82], [-1.98, 3.92, 39.29], [-0.92, 5.46, 36.26], [-1.98, 3.92, 34.72], [-0.9, 5.46, 33.19], [-1.68, 7.2, 54.62], [-0.62, 8.74, 53.09], [-1.68, 7.2, 51.55], [-0.62, 8.75, 48.5], [-1.69, 7.21, 46.97], [-0.62, 8.75, 45.44], [-1.69, 7.2, 42.36], [-0.62, 8.74, 40.82], [-1.68, 7.2, 39.29], [-0.62, 8.75, 36.26], [-1.68, 7.21, 34.72], [-0.62, 8.75, 33.2], [-1.39, 10.48, 54.62], [-3.83, 4.14, 53.09], [-1.39, 10.48, 51.55], [-3.83, 4.15, 48.5], [-1.39, 10.49, 46.97], [-3.83, 4.15, 45.44], [-1.39, 10.49, 42.36], [-3.83, 4.15, 40.82], [-1.39, 10.49, 39.29], [-3.83, 4.16, 36.25], [-1.4, 10.49, 34.73], [-3.83, 4.13, 33.18], [-4.61, 5.88, 54.62], [-3.54, 7.42, 53.09], [-4.61, 5.88, 51.55], [-3.54, 7.43, 48.5], [-4.61, 5.89, 46.97], [-3.54, 7.43, 45.44], [-4.61, 5.89, 42.36], [-3.54, 7.43, 40.82], [-4.61, 5.89, 39.29], [-3.54, 7.43, 36.24], [-4.6, 5.89, 34.7], [-3.52, 7.44, 33.18], [-4.31, 9.17, 54.62], [-3.25, 10.71, 53.09], [-4.31, 9.17, 51.55], [-3.25, 10.72, 48.5], [-4.32, 9.18, 46.97], [-3.25, 10.72, 45.44], [-4.31, 9.17, 42.36], [-3.25, 10.71, 40.82], [-4.31, 9.17, 39.29], [-3.25, 10.71, 36.27], [-4.31, 9.18, 34.72], [-3.25, 10.72, 33.2], [-4.02, 12.45, 54.62], [-6.46, 6.11, 53.09], [-4.02, 12.45, 51.55], [-6.46, 6.12, 48.5], [-4.02, 12.46, 46.97], [-6.46, 6.12, 45.44], [-4.02, 12.46, 42.36], [-6.46, 6.12, 40.82], [-4.02, 12.46, 39.29], [-6.45, 6.13, 36.25], [-4.02, 12.45, 34.75], [-6.48, 6.1, 33.2], [-7.24, 7.85, 54.62], [-6.17, 9.39, 53.09], [-7.24, 7.85, 51.55], [-6.17, 9.4, 48.5], [-7.24, 7.86, 46.97], [-6.17, 9.41, 45.44], [-7.24, 7.86, 42.36], [-6.17, 9.4, 40.82], [-7.24, 7.86, 39.29], [-6.17, 9.4, 36.27], [-7.24, 7.87, 34.72], [-6.18, 9.44, 33.23], [-6.94, 11.14, 54.62], [-5.88, 12.68, 53.09], [-6.94, 11.14, 51.55], [-5.88, 12.69, 48.5], [-6.95, 11.15, 46.97], [-5.88, 12.69, 45.44], [-6.94, 11.14, 42.36], [-5.88, 12.69, 40.82], [-6.94, 11.14, 39.29], [-5.87, 12.69, 36.29], [-6.95, 11.16, 34.75], [-5.87, 12.68, 33.21], [-6.65, 14.42, 54.62], [-9.09, 8.08, 53.09], [-6.65, 14.42, 51.55], [-9.09, 8.09, 48.5], [-6.65, 14.43, 46.97], [-9.09, 8.09, 45.44], [-6.65, 14.43, 42.36], [-9.09, 8.09, 40.82], [-6.65, 14.43, 39.29], [-9.09, 8.1, 36.26], [-6.64, 14.42, 34.75], [-9.1, 8.08, 33.19], [0.65, 1.94, 54.62], [-8.8, 11.36, 53.09], [0.65, 1.94, 51.55], [-8.8, 11.37, 48.5], [0.65, 1.95, 46.97], [-8.8, 11.38, 45.44], [0.65, 1.95, 42.36], [-8.8, 11.37, 40.82], [0.65, 1.95, 39.29], [-8.81, 11.37, 36.28], [0.65, 1.95, 34.73], [-8.79, 11.37, 33.2], [0.94, 5.22, 54.62], [2.01, 6.77, 53.09], [0.94, 5.23, 51.55], [2.01, 6.78, 48.5], [0.94, 5.24, 46.97], [2.01, 6.78, 45.44], [0.94, 5.23, 42.36], [2.01, 6.77, 40.82], [0.95, 5.23, 39.29], [2.01, 6.78, 36.29], [0.95, 5.23, 34.75], [2.03, 6.75, 33.25]], "relaxed_positions_A": [[-5.67, 7.88, 6.82], [0.1, 5.55, 8.58], [-6.91, 10.2, 8.58], [3.24, 7.88, 8.26], [0.23, 2.47, 8.38], [-6.78, 13.29, 8.36], [-8.6, 7.88, 9.9], [-5.08, 7.87, 10.27], [-6.94, 13.54, 11.88], [0.07, 2.21, 11.88], [-7.06, 7.88, 11.8], [-6.99, 10.47, 11.85], [0.02, 5.28, 11.86], [-5.26, 7.88, 13.58], [-8.77, 7.88, 13.58], [0.0, 5.65, 15.34], [-7.01, 10.12, 15.34], [-10.52, 7.88, 15.34], [0.0, 2.58, 15.34], [-7.01, 13.18, 15.34], [-8.77, 7.88, 17.09], [-5.26, 7.88, 17.09], [-7.01, 13.53, 18.84], [0.0, 2.24, 18.84], [-7.01, 7.88, 18.84], [-7.01, 10.46, 18.84], [0.0, 5.3, 18.84], [-5.26, 7.88, 20.6], [-8.77, 7.88, 20.6], [0.0, 5.65, 22.35], [-7.01, 10.12, 22.35], [3.51, 7.88, 22.35], [0.0, 2.58, 22.35], [-7.01, 13.18, 22.35], [-8.77, 7.88, 24.1], [-5.26, 7.88, 24.1], [-6.94, 13.55, 25.78], [0.08, 2.23, 25.78], [-7.05, 7.88, 25.89], [-7.0, 10.48, 25.84], [0.02, 5.29, 25.84], [-5.05, 7.86, 27.39], [-8.6, 7.89, 27.78], [0.05, 5.54, 29.14], [-6.97, 10.26, 29.11], [3.24, 7.92, 29.4], [0.26, 2.49, 29.35], [-6.81, 13.33, 29.4], [-5.8, 7.86, 30.67], [1.35, 7.88, 6.82], [-6.91, 5.55, 8.58], [0.1, 10.2, 8.58], [-3.77, 7.88, 8.26], [-3.28, 10.35, 8.38], [-3.27, 5.41, 8.36], [-1.59, 7.88, 9.9], [1.93, 7.87, 10.27], [-3.43, 5.66, 11.88], [-3.44, 10.1, 11.88], [-0.05, 7.88, 11.8], [0.03, 10.47, 11.85], [-7.0, 5.28, 11.86], [1.75, 7.88, 13.58], [-1.75, 7.88, 13.58], [-7.01, 5.65, 15.34], [0.0, 10.12, 15.34], [-3.51, 7.88, 15.34], [-3.51, 10.46, 15.34], [-3.51, 5.3, 15.34], [-1.75, 7.88, 17.09], [1.75, 7.88, 17.09], [-3.51, 5.65, 18.84], [-3.51, 10.12, 18.84], [0.0, 7.88, 18.84], [0.0, 10.46, 18.84], [-7.01, 5.3, 18.84], [1.75, 7.88, 20.6], [-1.75, 7.88, 20.6], [-7.01, 5.65, 22.35], [0.0, 10.12, 22.35], [-3.51, 7.88, 22.35], [-3.51, 10.46, 22.35], [-3.51, 5.3, 22.35], [-1.75, 7.88, 24.1], [1.75, 7.88, 24.1], [-3.43, 5.67, 25.78], [-3.44, 10.1, 25.79], [-0.04, 7.88, 25.89], [0.0, 10.48, 25.82], [-7.01, 5.28, 25.83], [1.97, 7.9, 27.37], [-1.6, 7.89, 27.78], [-7.02, 5.52, 29.12], [-0.0, 10.28, 29.08], [-3.78, 7.88, 29.42], [-3.3, 10.35, 29.34], [-3.24, 5.43, 29.38], [1.21, 7.97, 30.64], [1.26, 8.47, 54.7], [-1.18, 2.13, 53.17], [1.26, 8.47, 51.64], [-1.18, 2.14, 48.59], [1.26, 8.48, 47.05], [-1.18, 2.14, 45.52], [1.26, 8.47, 42.44], [-1.18, 2.13, 40.91], [1.26, 8.47, 39.38], [-1.21, 2.18, 36.27], [1.24, 8.51, 34.75], [-1.21, 2.17, 33.22], [-1.95, 3.87, 54.7], [-0.89, 5.41, 53.17], [-1.95, 3.87, 51.64], [-0.89, 5.42, 48.59], [-1.96, 3.88, 47.05], [-0.89, 5.42, 45.52], [-1.95, 3.88, 42.44], [-0.89, 5.42, 40.91], [-1.95, 3.88, 39.38], [-0.92, 5.46, 36.27], [-1.98, 3.92, 34.74], [-0.9, 5.46, 33.21], [-1.66, 7.15, 54.7], [-0.6, 8.69, 53.17], [-1.66, 7.15, 51.64], [-0.6, 8.7, 48.59], [-1.66, 7.17, 47.05], [-0.6, 8.71, 45.52], [-1.66, 7.16, 42.44], [-0.6, 8.7, 40.91], [-1.66, 7.16, 39.38], [-0.62, 8.74, 36.28], [-1.68, 7.2, 34.74], [-0.62, 8.75, 33.23], [-1.37, 10.44, 54.7], [-3.81, 4.1, 53.17], [-1.37, 10.44, 51.64], [-3.81, 4.11, 48.59], [-1.37, 10.45, 47.05], [-3.81, 4.11, 45.52], [-1.37, 10.44, 42.44], [-3.81, 4.1, 40.91], [-1.37, 10.45, 39.38], [-3.83, 4.16, 36.26], [-1.4, 10.49, 34.75], [-3.84, 4.13, 33.2], [-4.58, 5.84, 54.7], [-3.52, 7.38, 53.17], [-4.58, 5.84, 51.64], [-3.52, 7.39, 48.59], [-4.58, 5.85, 47.05], [-3.52, 7.39, 45.52], [-4.58, 5.85, 42.44], [-3.52, 7.39, 40.91], [-4.58, 5.85, 39.38], [-3.54, 7.42, 36.26], [-4.61, 5.89, 34.72], [-3.53, 7.44, 33.2], [-4.29, 9.12, 54.7], [-3.23, 10.66, 53.17], [-4.29, 9.13, 51.64], [-3.23, 10.68, 48.59], [-4.29, 9.14, 47.05], [-3.23, 10.68, 45.52], [-4.29, 9.13, 42.44], [-3.23, 10.67, 40.91], [-4.29, 9.13, 39.38], [-3.25, 10.7, 36.28], [-4.32, 9.18, 34.74], [-3.25, 10.72, 33.22], [-4.0, 12.41, 54.7], [-6.44, 6.07, 53.17], [-4.0, 12.41, 51.64], [-6.44, 6.08, 48.59], [-4.0, 12.42, 47.05], [-6.44, 6.08, 45.52], [-4.0, 12.42, 42.44], [-6.44, 6.08, 40.91], [-4.0, 12.42, 39.38], [-6.45, 6.12, 36.27], [-4.02, 12.45, 34.77], [-6.49, 6.1, 33.22], [-7.21, 7.81, 54.7], [-6.15, 9.35, 53.17], [-7.21, 7.81, 51.64], [-6.15, 9.36, 48.59], [-7.21, 7.82, 47.05], [-6.15, 9.36, 45.52], [-7.21, 7.82, 42.44], [-6.15, 9.36, 40.91], [-7.21, 7.82, 39.38], [-6.17, 9.39, 36.29], [-7.23, 7.86, 34.74], [-6.19, 9.44, 33.24], [-6.92, 11.09, 54.7], [-5.86, 12.63, 53.17], [-6.92, 11.1, 51.64], [-5.86, 12.65, 48.59], [-6.92, 11.11, 47.05], [-5.86, 12.65, 45.52], [-6.92, 11.1, 42.44], [-5.86, 12.64, 40.91], [-6.92, 11.1, 39.38], [-5.87, 12.69, 36.31], [-6.95, 11.15, 34.78], [-5.88, 12.68, 33.24], [-6.63, 14.38, 54.7], [-9.07, 8.04, 53.17], [-6.63, 14.38, 51.64], [-9.07, 8.05, 48.59], [-6.63, 14.39, 47.05], [-9.07, 8.05, 45.52], [-6.63, 14.39, 42.44], [-9.07, 8.05, 40.91], [-6.63, 14.39, 39.38], [-9.08, 8.1, 36.28], [-6.65, 14.42, 34.78], [-9.1, 8.08, 33.21], [0.68, 1.9, 54.7], [-8.78, 11.32, 53.17], [0.68, 1.9, 51.64], [-8.78, 11.33, 48.59], [0.67, 1.91, 47.05], [-8.78, 11.33, 45.52], [0.68, 1.91, 42.44], [-8.78, 11.33, 40.91], [0.68, 1.91, 39.38], [-8.81, 11.36, 36.29], [0.65, 1.95, 34.74], [-8.79, 11.37, 33.23], [0.97, 5.18, 54.7], [2.03, 6.72, 53.17], [0.97, 5.18, 51.64], [2.03, 6.73, 48.59], [0.97, 5.19, 47.05], [2.03, 6.74, 45.52], [0.97, 5.19, 42.44], [2.03, 6.73, 40.91], [0.97, 5.19, 39.38], [2.01, 6.77, 36.3], [0.95, 5.23, 34.77], [2.03, 6.74, 33.27]], "largest_force_eV_per_A": 0.075}, "notes_on_the_results": {"warnings": ["Ba₂ZrS₄'s bare levels, and so the dipole, are those of its partly filled plane, and may be far from a real surface's. So may the line-up, where the crystals hardly bond."]}, "run_times": ["structure search with the learned potential PET-MAD and D3 (242 atoms): 299 s on 16 vCPUs (AMD EPYC).", "r²SCAN+rVV10 potentials and edges of a bulk crystal in our DFT code, 2 runs (6 to 7 atoms): 5 to 7 s each on 16 vCPUs (AMD EPYC, Intel Xeon).", "HSE06 band edges of a bulk crystal in our DFT code, 2 runs (6 to 7 atoms): 6 to 10 s each on 16 vCPUs (AMD EPYC).", "r²SCAN+rVV10 relaxation of a slab in our DFT code, 3 runs (98 to 242 atoms): 109 to 993 s each on 16 vCPUs (Intel Xeon).", "r²SCAN+rVV10 single point of a slab in our DFT code (242 atoms): 365 s on 60 vCPUs (Intel Xeon).", "r²SCAN+rVV10 single point of a slab in our DFT code, 2 runs (98 to 144 atoms): 109 to 110 s each on 16 vCPUs (Intel Xeon)."]}